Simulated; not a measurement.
{"formula": "Fr4CmO4", "space_group": "C2/m", "property": "magnetic ground state among collinear orders", "method": {"name": "r²SCAN+rVV10", "program": "dft", "known_error": "On compounds of Ce, Yb and the actinides in our tests, it told rightly whether a magnet has a net moment or is an antiferromagnet in 29 of 41, and gave moments to 30 of 43 that have no magnetic order."}, "notes": ["The moments are spins alone, and a site's is that within a sphere whose radius is about 0.4 of its atom's shortest bond.", "A label such as O1 counts that element's sites, in the structure's order.", "The values with spin–orbit coupling rest on a further run, with no atom moved and the spins started along c. All the others leave it out.", "Nearly all the compounds of Cm and Fr from which the hull is built are copies of like elements' compounds, so a missing competing phase is likelier than usual."], "caution": "Some of these results are doubtful; see the notes after them.", "values": {"magnetic_order": "antiferromagnetic", "kind_of_order_is_decided_in_this_method": true, "net_moment_μB_per_formula_unit": 0.0, "site_moments_μB": {"Cm": [5.55, -5.55], "O1": [0.15, -0.15]}, "with_spin_orbit": {"sizes_of_spin_moments_μB": {"Cm": 5.33, "O": {"from": 0.0, "to": 0.13}}}, "without_it_on_the_same_k_points": {"sizes_of_spin_moments_μB": {"Cm": 5.55, "O": {"from": 0.0, "to": 0.15}}}, "list_of_orders": [{"order": "the ground state's order (spins opposed in all of the Cm–Cm pairs at 3.82 Å, half at 7.27 Å and half at 8.99 Å)", "energy_meV_per_magnetic_atom": -9.4}, {"order": "parallel spins", "energy_meV_per_magnetic_atom": 0}, {"order": "spins opposed in none of the Cm–Cm pairs at 3.82 Å, all at 7.27 Å and none at 8.99 Å", "energy_meV_per_magnetic_atom": 0.4}, {"order": "spins opposed in none of the Cm–Cm pairs at 3.82 Å, none at 7.27 Å and all at 8.99 Å", "energy_meV_per_magnetic_atom": 1.2}]}, "structure": {"cell": {"a": 14.033, "b": 3.825, "c": 10.273, "beta": 122.53}, "sites": [["Fr", "4i", 0.2069, 0, 0.8081], ["Fr", "4i", 0.4065, 0, 0.6194], ["Cm", "2a", 0, 0, 0], ["O", "4i", 0.1434, 0, 0.2249], ["O", "4i", 0.4273, 0, 0.0682]], "relaxed_in": "r²SCAN+rVV10", "starting_structure": "a guess, made by putting other elements into another crystal's structure, with its cell estimated from like compounds, by learned potentials and a fit to DFT's volumes"}, "ground_state": {"method": "r²SCAN+rVV10", "program": "dft", "energy_above_hull_meV_per_atom": 0}, "notes_on_the_results": {"notes": ["By their coarse meshes of k-points, the list's energies can be several meV off.", "Spins are opposed in all of the Cm–Cm pairs at 3.82 Å. The spins form alternating (1 1 −1) layers, 3.6 Å apart.", "This is the lowest state found from five collinear starts. The list's distances and energies, per Cm, are from rougher runs with fewer k-points, on the structure relaxed from parallel spins. With the full k-points, and relaxed only where that promised a gain, this state lies 9.4 meV per Cm below parallel spins. Relaxing this order promised next to no gain, so its structure is the one to which the parallel start relaxed. The list leaves out further states, from +1.5 up.", "At its size, the gap in r²SCAN+rVV10 is typically 20 to 40% too narrow, by our tests, and can be under half the real one."]}}